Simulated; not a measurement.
{"material": "Fm-3m NiSi₂(111) on Fm-3m ScN(100)", "family": "metals on semiconductors and insulators", "design": {"substrate": "ScN", "film": "NiSi2", "fit": 1}, "method": "One abrupt interface between two stoichiometric slabs in vacuum, at 0 K, with the film strained to the substrate. Indices are on the axes of each space group's standard setting. Each crystal was relaxed beforehand in r²SCAN+rVV10 in VASP. The learned potential PET-MAD ranked its faces and endings, and with D3 chose the arrangement, and but for magnetic metals and some other magnets set the film's thinning and inner displacements and each slab's far face, which DFT holds as they are. r²SCAN+rVV10 in our DFT code (PAW, 480 eV, dipole correction) relaxed up to 6 Å on each side of the interface, and the same atoms of each slab alone, for up to three pairs of endings. The values are those of the pair with the highest work of separation less the cost of its two cuts, which is the potential's less what the bare slabs gain in DFT. Band edges are those of the unstrained bulk crystals in HSE06, plus any spin–orbit shift from r²SCAN in VASP, lined up by the atoms' potentials in each slab's middle, and followed to the interface along any field there.", "check_against_measurements": {"summary": "The barriers were compared with published measurements on 249 pairs, whatever face was measured and with a pair's two barriers related by its measured gap, and were 0.45 eV off for electrons and 0.53 for holes (root mean square), with the largest misses on wide gaps. Their differences between two substrates under one metal beat predicting none, though for electrons only narrowly without the gaps of over 5 eV, but those between two metals on one substrate didn't: they were 0.44 eV off against 0.38, though 70% of those measured at 0.2 eV or more had the right sign. The works were compared with those of 62 pairs, mostly from liquid drops on ceramics or glass and then raised by 28% (the median by which the solid metals' calculated surface energies exceed their liquids' measured surface tensions), and were 0.76 J/m² too high on average, most of all on nitrides, SiC and diamond, and their differences were worse than predicting none (1.04 against 0.54 J/m²). The dipole is unchecked. Where two metals' barriers were calculated to differ by 0.65 eV or more, the measured difference was typically a third of that, so a ranking of metals is the calculation's, and may not hold in real contacts. The 25 electron barriers that were calculated at 0.6 eV or less, with 1.5 eV or more for holes, were 0.5 eV too low on average. About a fifth of the library was added after this comparison: most of its magnets, ordered alloys and semimetals, every crystal of over 24 atoms, and those with Pr, Nd or a noble gas. Eleven electron barriers with those metals, seven of them Cr's, were then 0.77 eV off, or 0.43 without Cr on BN, which was 2.2 eV too low. Three more were stopped unfinished.", "properties": {"electron barrier": {"bar": "missed, with an error in a change of substrate of 0.63 eV, against a bar of 0.40 and 1.31 for predicting no change", "least_change_taken_as_resolved": "0.65 eV"}, "hole barrier": {"bar": "missed, with an error in a change of substrate of 0.80 eV, against a bar of 0.40 and 1.71 for predicting no change", "least_change_taken_as_resolved": "0.8 eV"}}, "failed": {"a barrier's change between two metals on one substrate": "an error of 0.44 eV, against a bar of 0.40 and 0.38 for predicting no change", "work of separation": "an error in a change of 1.04 J/m², against a bar of 0.45 and 0.54 for predicting no change"}}, "known_limit": "Against measurements of liquid metals on crystals with a gap, this method's works of separation did worse than predicting no change. They are those of ideal, clean faces, and can be many times the measured ones, above all on diamond, SiC and nitrides. Our DFT code often warns that a k-mesh, which is shifted off Γ, lacks the crystal's symmetry. For 107 bulk crystals with that warning, the HSE06 gaps were within 0.1 eV of VASP's. Its effect on the slabs is untested.", "warnings": ["Nothing tests how far the two crystals would react in time, or whether this interface could be grown. Other faces, endings or oxygen contents can give very different values."], "caution": "Some of these results are doubtful; see the notes after them.", "substrate": {"formula": "ScN", "space_group": "Fm-3m", "lattice_lengths_A": [4.503, 4.503, 4.503], "face": "(100)", "cells_in_the_ending": 1, "outer_planes_before_relaxing": "ScN, ScN at 2.3 Å", "on_the_relaxed_bare_face": "each element's outermost atom lies at a depth of 0.0 Å for N and 0.0 Å for Sc", "hse06_gap_eV": 0.92, "r2scan_rvv10_gap_without_spin_orbit_coupling_eV": 0.32, "spin_orbit_coupling_included": false, "bare_ionisation_energy_eV": 4.22, "bare_electron_affinity_eV": 3.3}, "film": {"formula": "NiSi2", "space_group": "Fm-3m", "lattice_lengths_A": [5.375, 5.375, 5.375], "face": "(111)", "cells_in_the_ending": 1, "outer_planes_before_relaxing": "Si, Ni at 0.8 Å, Si at 1.6 Å", "on_the_relaxed_bare_face": "each element's outermost atom lies at a depth of 0.0 Å for Si and 0.7 Å for Ni", "note": "The lattice lengths are the unstrained crystal's, and the bare levels the strained film's.", "bare_work_function_eV": 4.58}, "fit": "5 cells of NiSi₂(111) on 6 of ScN(100), with [1-21] along [011], in 60.8 Å² and 180 atoms; the film is strained by +0.5% and −3.2% in the plane and +1.2% along its normal", "values": {"electron_barrier_eV": -0.16, "hole_barrier_eV": 1.08, "work_of_separation_J_per_m2": 1.74, "shortest_distance_across_A": 1.84, "interface_dipole_eV": 1.44}, "standard_errors": {"electron_barrier_eV": 0.2, "hole_barrier_eV": 0.2, "interface_dipole_eV": 0.2}, "definitions": {"electron_barrier_eV": "The substrate's conduction edge less the Fermi level.", "hole_barrier_eV": "The Fermi level less the substrate's valence edge.", "work_of_separation_J_per_m2": "The energy to part the interface into two relaxed slabs, with the film still strained.", "shortest_distance_across_A": "The shortest distance between an atom of the substrate and one of the film.", "interface_dipole_eV": "How far joining raises the film's levels against the substrate's, from where a common vacuum level puts them.", "standard_errors": "Rough allowances for tied endings, a field in a slab, charge in r²SCAN's bands or a semimetal's gap on the k-mesh. They aren't statistical, and leave out the method's own error."}, "search": ["the learned potential PET-MAD, with D3's dispersion, relaxed 32 placings, and has a work of separation of 2.03 J/m² for this one", "ScN ends, before relaxing and in one cell of its face, in ScN, ScN at 2.3 Å", "NiSi₂ ends, before relaxing and in one cell of its face, in Si, Ni at 0.8 Å, Si at 1.6 Å"], "other_endings": [], "bonding": "shortest distance across 1.84 Å (Si–N, the film's atom first); contacts within 1.17 times their covalent radii and 0.7 Å of both atoms' shortest: Si–N 6.6 per nm² at 1.84–1.87 Å, Si–Sc 3.3 per nm² at 2.70–2.85 Å, Ni–Sc 8.2 per nm² at 2.97–3.18 Å", "structure": {"cell_A": [[-6.369, 0.0, 0.0], [-3.184, -9.553, 0.0], [0.0, 0.0, 48.0]], "symbols": "Sc N Sc N Sc N Sc N Sc N Sc N Sc N Sc N Sc N Sc N Sc N Sc N Sc N Sc N Sc N Sc N Sc N Sc N Sc N Sc N Sc N Sc N Sc N Sc N Sc N Sc N Sc N Sc N Sc N Sc N Sc N Sc N Sc N Sc N Sc N Sc N Sc N Sc N Sc N Sc N Sc N Sc N Sc N Sc N Sc N Sc N Sc N Sc N Sc N Sc N Sc N Sc N Sc N Sc N Sc N Sc N Sc N Sc N Sc N Sc N Si Ni Si Si Ni Si Si Ni Si Si Ni Si Si Ni Si Si Ni Si Si Ni Si Si Ni Si Si Ni Si Si Ni Si Si Ni Si Si Ni Si Si Ni Si Si Ni Si Si Ni Si Si Ni Si Si Ni Si Si Ni Si Si Ni Si Si Ni Si", "substrate_atoms": 120, "positions_from_the_learned_potential_A": [[-4.78, -4.78, 7.49], [-6.37, -6.37, 7.46], [-6.37, -6.37, 9.66], [-4.78, -4.78, 9.64], [-4.78, -4.78, 11.88], [-6.37, -6.37, 11.88], [-6.37, -6.37, 14.13], [-4.78, -4.78, 14.13], [-4.78, -4.78, 16.38], [-6.37, -6.37, 16.38], [-6.37, -6.37, 18.63], [-4.78, -4.78, 18.63], [-4.78, -4.78, 20.88], [-6.37, -6.37, 20.88], [-6.37, -6.37, 23.09], [-4.78, -4.78, 23.13], [-4.77, -4.76, 25.29], [-6.34, -6.38, 25.37], [-6.4, -6.26, 27.48], [-4.75, -4.79, 27.7], [-4.78, -1.59, 7.49], [-6.37, -3.19, 7.46], [-6.37, -3.18, 9.66], [-4.78, -1.59, 9.64], [-4.78, -1.59, 11.88], [-6.37, -3.18, 11.88], [-6.37, -3.18, 14.13], [-4.78, -1.59, 14.13], [-4.78, -1.59, 16.38], [-6.37, -3.18, 16.38], [-6.37, -3.18, 18.63], [-4.78, -1.59, 18.63], [-4.78, -1.59, 20.88], [-6.37, -3.18, 20.88], [-6.37, -3.18, 23.08], [-4.78, -1.59, 23.13], [-4.77, -1.61, 25.29], [-6.34, -3.18, 25.37], [-6.48, -3.19, 27.56], [-4.75, -1.57, 27.7], [-7.96, -4.78, 7.49], [-3.18, -6.37, 7.46], [-3.18, -6.37, 9.66], [-1.59, -4.78, 9.64], [-7.96, -4.78, 11.88], [-3.18, -6.37, 11.88], [-3.18, -6.37, 14.13], [-1.59, -4.78, 14.13], [-1.59, -4.78, 16.38], [-3.18, -6.37, 16.38], [-3.18, -6.37, 18.63], [-7.96, -4.78, 18.63], [-7.96, -4.78, 20.88], [-3.18, -6.37, 20.88], [-3.19, -6.37, 23.09], [-7.96, -4.78, 23.1], [-1.6, -4.76, 25.29], [-3.21, -6.39, 25.36], [-3.15, -6.34, 27.51], [-1.61, -4.8, 27.38], [-1.59, -1.59, 7.49], [-3.18, -3.19, 7.46], [-3.18, -3.18, 9.66], [-1.59, -1.59, 9.64], [-1.59, -1.59, 11.88], [-3.18, -3.18, 11.88], [-3.18, -3.18, 14.13], [-1.59, -1.59, 14.13], [-1.59, -1.59, 16.38], [-3.18, -3.18, 16.38], [-3.18, -3.18, 18.63], [-1.59, -1.59, 18.63], [-1.59, -1.59, 20.88], [-3.18, -3.18, 20.88], [-3.18, -3.18, 23.08], [-1.59, -1.59, 23.1], [-1.6, -1.6, 25.29], [-3.21, -3.18, 25.35], [-3.09, -3.18, 27.58], [-1.61, -1.57, 27.39], [-4.78, -7.96, 7.49], [-3.18, -0.0, 7.46], [-6.37, -9.55, 9.66], [-4.78, -7.96, 9.64], [-4.78, -7.96, 11.88], [-3.18, 0.0, 11.88], [-6.37, -9.55, 14.13], [-4.78, -7.96, 14.13], [-4.78, -7.96, 16.38], [-6.37, -9.55, 16.38], [-3.18, 0.0, 18.63], [-4.78, -7.96, 18.63], [-4.78, -7.96, 20.88], [-3.18, 0.0, 20.88], [-6.37, -9.55, 23.09], [-4.78, -7.97, 23.13], [-4.77, -7.96, 25.3], [-6.39, -9.53, 25.36], [-3.15, -0.02, 27.51], [-4.75, -8.06, 27.72], [-7.96, -7.96, 7.49], [-6.37, -0.0, 7.46], [-9.55, -9.55, 9.66], [-7.96, -7.96, 9.64], [-7.96, -7.96, 11.88], [0.0, 0.0, 11.88], [-3.18, -9.55, 14.13], [-7.96, -7.96, 14.13], [-7.96, -7.96, 16.38], [-3.18, -9.55, 16.38], [-9.55, -9.55, 18.63], [-7.96, -7.96, 18.63], [-7.96, -7.96, 20.88], [-9.55, -9.55, 20.88], [-6.37, -0.0, 23.09], [-7.96, -7.96, 23.13], [-7.96, -7.96, 25.3], [-9.53, -9.54, 25.37], [-6.4, -0.11, 27.48], [-7.94, -7.85, 27.72], [-2.55, -1.27, 40.54], [-6.78, -1.28, 39.76], [-1.44, -3.19, 39.01], [-6.78, -1.27, 37.47], [-1.46, -3.18, 36.65], [-2.49, -1.27, 35.87], [-1.46, -3.18, 34.34], [-2.5, -1.28, 33.57], [-6.73, -1.24, 32.73], [-2.51, -1.31, 31.23], [-6.72, -1.17, 30.43], [-1.47, -3.18, 29.89], [-5.74, -3.18, 40.54], [-3.59, -3.19, 39.76], [-4.63, -5.1, 39.01], [-3.6, -3.18, 37.47], [-4.64, -5.1, 36.65], [-5.68, -3.19, 35.87], [-4.65, -5.1, 34.33], [-5.7, -3.18, 33.54], [-3.55, -3.18, 32.76], [-5.75, -3.18, 31.2], [-3.63, -3.18, 30.5], [-4.64, -4.99, 29.52], [-5.74, -7.01, 40.54], [-3.59, -7.01, 39.76], [-4.63, -8.92, 39.01], [-3.6, -7.01, 37.47], [-4.64, -8.92, 36.65], [-5.68, -7.01, 35.87], [-4.64, -8.92, 34.33], [-5.68, -7.02, 33.55], [-3.54, -6.99, 32.72], [-5.7, -7.04, 31.19], [-3.52, -6.88, 30.45], [-4.67, -8.59, 29.5], [-2.55, -5.1, 40.54], [-6.78, -5.1, 39.76], [-7.81, -7.01, 39.01], [-6.78, -5.09, 37.47], [-7.82, -7.01, 36.65], [-2.49, -5.1, 35.87], [-7.82, -7.0, 34.33], [-2.5, -5.09, 33.57], [-6.73, -5.12, 32.72], [-2.5, -5.06, 31.23], [-6.72, -5.19, 30.43], [-7.85, -7.32, 29.5], [-8.92, -8.92, 40.54], [-6.78, -8.92, 39.76], [-4.63, -1.28, 39.01], [-6.78, -8.92, 37.47], [-4.64, -1.27, 36.65], [-8.86, -8.92, 35.87], [-4.65, -1.27, 34.33], [-8.86, -8.9, 33.55], [-6.72, -8.94, 32.72], [-8.89, -8.87, 31.19], [-6.7, -9.03, 30.45], [-4.64, -1.37, 29.52]], "relaxed_positions_A": [[-4.78, -4.78, 7.49], [-6.37, -6.37, 7.46], [-6.37, -6.37, 9.66], [-4.78, -4.78, 9.64], [-4.78, -4.78, 11.88], [-6.37, -6.37, 11.88], [-6.37, -6.37, 14.13], [-4.78, -4.78, 14.13], [-4.78, -4.78, 16.38], [-6.37, -6.37, 16.38], [-6.37, -6.37, 18.63], [-4.78, -4.78, 18.63], [-4.78, -4.78, 20.88], [-6.37, -6.37, 20.88], [-6.37, -6.37, 23.1], [-4.78, -4.78, 23.14], [-4.76, -4.76, 25.33], [-6.35, -6.38, 25.4], [-6.4, -6.27, 27.52], [-4.76, -4.8, 27.74], [-4.78, -1.59, 7.49], [-6.37, -3.19, 7.46], [-6.37, -3.18, 9.66], [-4.78, -1.59, 9.64], [-4.78, -1.59, 11.88], [-6.37, -3.18, 11.88], [-6.37, -3.18, 14.13], [-4.78, -1.59, 14.13], [-4.78, -1.59, 16.38], [-6.37, -3.18, 16.38], [-6.37, -3.18, 18.63], [-4.78, -1.59, 18.63], [-4.78, -1.59, 20.88], [-6.37, -3.18, 20.88], [-6.37, -3.18, 23.1], [-4.78, -1.59, 23.14], [-4.76, -1.61, 25.33], [-6.35, -3.18, 25.39], [-6.45, -3.18, 27.58], [-4.76, -1.57, 27.74], [-7.96, -4.78, 7.49], [-3.18, -6.37, 7.46], [-3.18, -6.37, 9.66], [-1.59, -4.78, 9.64], [-7.96, -4.78, 11.88], [-3.18, -6.37, 11.88], [-3.18, -6.37, 14.13], [-1.59, -4.78, 14.13], [-1.59, -4.78, 16.38], [-3.18, -6.37, 16.38], [-3.18, -6.37, 18.63], [-7.96, -4.78, 18.63], [-7.96, -4.78, 20.88], [-3.18, -6.37, 20.88], [-3.18, -6.37, 23.11], [-7.96, -4.78, 23.11], [-1.6, -4.76, 25.32], [-3.21, -6.39, 25.39], [-3.15, -6.35, 27.55], [-1.62, -4.8, 27.43], [-1.59, -1.59, 7.49], [-3.18, -3.19, 7.46], [-3.18, -3.18, 9.66], [-1.59, -1.59, 9.64], [-1.59, -1.59, 11.88], [-3.18, -3.18, 11.88], [-3.18, -3.18, 14.13], [-1.59, -1.59, 14.13], [-1.59, -1.59, 16.38], [-3.18, -3.18, 16.38], [-3.18, -3.18, 18.63], [-1.59, -1.59, 18.63], [-1.59, -1.59, 20.88], [-3.18, -3.18, 20.88], [-3.18, -3.18, 23.1], [-1.59, -1.59, 23.11], [-1.6, -1.61, 25.32], [-3.21, -3.18, 25.37], [-3.1, -3.18, 27.61], [-1.61, -1.57, 27.43], [-4.78, -7.96, 7.49], [-3.18, -0.0, 7.46], [-6.37, -9.55, 9.66], [-4.78, -7.96, 9.64], [-4.78, -7.96, 11.88], [-3.18, 0.0, 11.88], [-6.37, -9.55, 14.13], [-4.78, -7.96, 14.13], [-4.78, -7.96, 16.38], [-6.37, -9.55, 16.38], [-3.18, 0.0, 18.63], [-4.78, -7.96, 18.63], [-4.78, -7.96, 20.88], [-3.18, 0.0, 20.88], [-6.37, -9.55, 23.11], [-4.78, -7.97, 23.15], [-4.77, -7.96, 25.33], [-6.4, -9.53, 25.39], [-3.15, -0.02, 27.55], [-4.76, -8.06, 27.74], [-7.96, -7.96, 7.49], [-6.37, -0.0, 7.46], [-9.55, -9.55, 9.66], [-7.96, -7.96, 9.64], [-7.96, -7.96, 11.88], [0.0, 0.0, 11.88], [-3.18, -9.55, 14.13], [-7.96, -7.96, 14.13], [-7.96, -7.96, 16.38], [-3.18, -9.55, 16.38], [-9.55, -9.55, 18.63], [-7.96, -7.96, 18.63], [-7.96, -7.96, 20.88], [-9.55, -9.55, 20.88], [-6.37, -0.0, 23.1], [-7.96, -7.95, 23.15], [-7.95, -7.96, 25.33], [-9.53, -9.54, 25.4], [-6.4, -0.1, 27.52], [-7.95, -7.86, 27.74], [-2.57, -1.27, 40.62], [-6.8, -1.28, 39.84], [-1.47, -3.19, 39.09], [-6.81, -1.27, 37.55], [-1.48, -3.19, 36.73], [-2.52, -1.28, 35.95], [-1.46, -3.19, 34.42], [-2.5, -1.29, 33.64], [-6.74, -1.24, 32.78], [-2.5, -1.3, 31.27], [-6.72, -1.18, 30.49], [-1.44, -3.19, 29.92], [-5.76, -3.19, 40.62], [-3.61, -3.19, 39.84], [-4.65, -5.1, 39.09], [-3.62, -3.18, 37.55], [-4.66, -5.1, 36.73], [-5.7, -3.19, 35.95], [-4.66, -5.1, 34.4], [-5.7, -3.19, 33.61], [-3.56, -3.19, 32.8], [-5.72, -3.19, 31.25], [-3.59, -3.19, 30.53], [-4.64, -4.98, 29.56], [-5.76, -7.01, 40.62], [-3.61, -7.01, 39.84], [-4.65, -8.92, 39.09], [-3.62, -7.01, 37.55], [-4.66, -8.92, 36.73], [-5.7, -7.01, 35.95], [-4.64, -8.93, 34.41], [-5.68, -7.03, 33.63], [-3.54, -6.98, 32.77], [-5.69, -7.04, 31.25], [-3.52, -6.9, 30.49], [-4.67, -8.57, 29.54], [-2.57, -5.1, 40.62], [-6.8, -5.1, 39.84], [-7.83, -7.01, 39.09], [-6.81, -5.1, 37.55], [-7.85, -7.01, 36.73], [-2.52, -5.1, 35.95], [-7.83, -7.0, 34.4], [-2.5, -5.08, 33.64], [-6.74, -5.13, 32.78], [-2.5, -5.07, 31.28], [-6.72, -5.19, 30.5], [-7.85, -7.35, 29.54], [-8.94, -8.92, 40.62], [-6.8, -8.92, 39.84], [-4.65, -1.28, 39.09], [-6.81, -8.92, 37.55], [-4.66, -1.27, 36.73], [-8.88, -8.92, 35.95], [-4.65, -1.27, 34.4], [-8.86, -8.89, 33.63], [-6.73, -8.94, 32.77], [-8.88, -8.88, 31.25], [-6.71, -9.03, 30.49], [-4.64, -1.39, 29.56]], "largest_force_eV_per_A": 0.016}, "notes_on_the_results": {"warnings": ["The Fermi level has reached r²SCAN's own conduction band, whose carriers hold it back, so the barriers are less sure. The edges are read just behind the relaxed atoms.", "A negative barrier's size isn't reliable, since the edges were corrected after the charge had settled, and the k-mesh misses the band's extremum. It means that there is little or no barrier, and that the other is about the gap."]}, "run_times": ["structure search with the learned potential PET-MAD and D3 (180 atoms): 306 s on 16 vCPUs (AMD EPYC).", "r²SCAN+rVV10 potentials and edges of a bulk crystal in our DFT code (2 atoms): 3 s on 16 vCPUs (AMD EPYC).", "HSE06 band edges of a bulk crystal in our DFT code (2 atoms): 4 s on 16 vCPUs (AMD EPYC).", "r²SCAN+rVV10 relaxation of a slab in our DFT code, 3 runs (60 to 180 atoms): 77 to 523 s each on 16 vCPUs (Intel Xeon).", "r²SCAN+rVV10 single point of a slab in our DFT code (180 atoms): 221 s on 60 vCPUs (Intel Xeon).", "r²SCAN+rVV10 single point of a slab in our DFT code, 2 runs (60 to 120 atoms): 49 to 190 s each on 16 vCPUs (Intel Xeon)."]}